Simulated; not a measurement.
{"material": "I4/m Ga₂Te₅(101) on P6₃/mmc GaSe(0001)", "family": "junctions of semiconductors and insulators", "design": {"substrate": "GaSe P6_3/mmc", "film": "Ga2Te5", "fit": 1}, "method": "One abrupt interface between two stoichiometric slabs in vacuum, at 0 K, with the film strained to the substrate. Indices are on the axes of each space group's standard setting. Each crystal was relaxed beforehand in r²SCAN+rVV10 in VASP. The learned potential PET-MAD ranked its faces and endings, and with D3 chose the arrangement, and but for magnetic metals and some other magnets set the film's thinning and inner displacements and each slab's far face, which DFT holds as they are. r²SCAN+rVV10 in our DFT code (PAW, 480 eV, dipole correction) relaxed up to 6 Å on each side of the interface, and the same atoms of each slab alone, for up to three pairs of endings. The values are those of the pair with the highest work of separation less the cost of its two cuts, which is the potential's less what the bare slabs gain in DFT. Band edges are those of the unstrained bulk crystals in HSE06, plus any spin–orbit shift from r²SCAN in VASP, lined up by the atoms' potentials in each slab's middle, and followed to the interface along any field there.", "check_against_measurements": {"summary": "The valence offsets were compared with published measurements on 103 pairs, whatever face was measured, and the conduction offsets on 40, many of them derived from measured gaps. They were 0.91 and 0.93 eV off (root mean square). Half of the valence offsets were within 0.38 eV, but 19 missed by over 1 eV, and the worst by 3.9 eV. Sorted afterwards, those with a face that is said to be made neutral by a partly filled plane, or with a warning of a field, did no better than predicting no change, and those with a gap of over 6 eV were about 1.2 eV off. The work and the dipole are unchecked. About a fifth of the library was added after this comparison: most of its magnets, ordered alloys and semimetals, every crystal of over 24 atoms, and those with Pr, Nd or a noble gas.", "properties": {"valence offset": {"bar": "missed, with a mean error in a change of 0.92 eV, against a bar of 0.35 and 1.76 for predicting no change", "least_change_taken_as_resolved": "0.95 eV"}, "conduction offset": {"bar": "missed, with a mean error in a change of 0.70 eV, against a bar of 0.35 and 1.42 for predicting no change", "least_change_taken_as_resolved": "0.95 eV"}}}, "warnings": ["Nothing tests how far the two crystals would react in time, or whether this interface could be grown. Other faces, endings or oxygen contents can give very different values."], "substrate": {"formula": "GaSe", "space_group": "P6_3/mmc", "lattice_lengths_A": [3.757, 3.757, 16.024], "face": "(0001)", "cells_in_the_ending": 1, "outer_planes_before_relaxing": "Se, Ga at 1.2 Å", "on_the_relaxed_bare_face": "each element's outermost atom lies at a depth of 0.0 Å for Se and 1.2 Å for Ga", "hse06_gap_eV": 1.79, "r2scan_rvv10_gap_without_spin_orbit_coupling_eV": 1.41, "spin_orbit_coupling_included": true, "bare_ionisation_energy_eV": 5.44, "bare_electron_affinity_eV": 3.64}, "film": {"formula": "Ga2Te5", "space_group": "I4/m", "lattice_lengths_A": [8.016, 8.016, 6.861], "face": "(101)", "cells_in_the_ending": 1, "outer_planes_before_relaxing": "Te, Ga at 0.4 Å, Te at 0.8 Å, Te at 1.7 Å", "on_the_relaxed_bare_face": "each element's outermost atom lies at a depth of 0.0 Å for Te and 1.5 Å for Ga", "note": "The lattice lengths are the unstrained crystal's, and the bare levels the strained film's.", "hse06_gap_eV": 1.5, "r2scan_rvv10_gap_without_spin_orbit_coupling_eV": 1.18, "spin_orbit_coupling_included": true, "bare_ionisation_energy_eV": 5.5, "bare_electron_affinity_eV": 4.0}, "fit": "2 cells of Ga₂Te₅(101) on 7 of GaSe(0001), with [1-1-1] along [1-100], in 85.6 Å² and 154 atoms; the film is strained by +3.2% and −1.9% in the plane and +0.3% along its normal", "values": {"valence_offset_eV": 0.01, "conduction_offset_eV": -0.29, "work_of_separation_J_per_m2": 0.18, "shortest_distance_across_A": 3.5, "interface_dipole_eV": 0.08, "alignment": "between types I and II, as the two valence edges are nearly level"}, "standard_errors": {}, "definitions": {"valence_offset_eV": "The film's valence edge less the substrate's.", "conduction_offset_eV": "The film's conduction edge less the substrate's.", "work_of_separation_J_per_m2": "The energy to part the interface into two relaxed slabs, with the film still strained.", "shortest_distance_across_A": "The shortest distance between an atom of the substrate and one of the film.", "interface_dipole_eV": "How far joining raises the film's levels against the substrate's, from where a common vacuum level puts them."}, "search": ["the learned potential PET-MAD, with D3's dispersion, relaxed 32 placings, and has a work of separation of 0.19 J/m² for this one", "GaSe ends, before relaxing and in one cell of its face, in Se, Ga at 1.2 Å", "Ga₂Te₅ ends, before relaxing and in one cell of its face, in Te, Ga at 0.4 Å, Te at 0.8 Å, Te at 1.7 Å"], "other_endings": [], "bonding": "shortest distance across 3.50 Å (Te–Se, the film's atom first); contacts within 1.17 times their covalent radii and 0.7 Å of both atoms' shortest: none", "structure": {"cell_A": [[0.0, 6.508, 0.0], [-13.151, -3.254, 0.0], [0.0, 0.0, 64.0]], "symbols": "Se Ga Ga Se Se Ga Ga Se Se Ga Ga Se Se Ga Ga Se Se Ga Ga Se Se Ga Ga Se Se Ga Ga Se Se Ga Ga Se Se Ga Ga Se Se Ga Ga Se Se Ga Ga Se Se Ga Ga Se Se Ga Ga Se Se Ga Ga Se Se Ga Ga Se Se Ga Ga Se Se Ga Ga Se Se Ga Ga Se Se Ga Ga Se Se Ga Ga Se Se Ga Ga Se Te Ga Te Te Te Ga Te Te Ga Te Te Te Ga Te Te Ga Te Te Te Ga Te Te Ga Te Te Te Ga Te Te Ga Te Te Te Ga Te Te Ga Te Te Te Ga Te Te Ga Te Te Te Ga Te Te Ga Te Te Te Ga Te Te Ga Te Te Te Ga Te Te Ga Te Te Te Ga Te", "substrate_atoms": 84, "positions_from_the_learned_potential_A": [[-11.27, 2.17, 7.65], [-9.4, 1.09, 8.81], [-9.39, 1.08, 11.25], [-11.27, 2.17, 12.42], [-9.39, 1.08, 15.68], [-11.27, 2.17, 16.83], [-11.27, 2.17, 19.27], [-9.39, 1.08, 20.43], [-11.27, 2.17, 23.69], [-9.4, 1.08, 24.83], [-9.4, 1.07, 27.26], [-11.25, 2.16, 28.43], [-7.52, 2.17, 7.65], [-5.64, 1.09, 8.81], [-5.64, 1.08, 11.25], [-7.52, 2.17, 12.42], [-5.64, 1.08, 15.68], [-7.52, 2.17, 16.83], [-7.52, 2.17, 19.27], [-5.64, 1.08, 20.43], [-7.52, 2.17, 23.69], [-5.63, 1.08, 24.86], [-5.62, 1.08, 27.3], [-7.53, 2.18, 28.39], [-9.39, -1.08, 7.65], [-7.52, 4.34, 8.81], [-7.51, 4.34, 11.25], [-9.39, -1.08, 12.42], [-7.52, 4.34, 15.68], [-9.39, -1.08, 16.83], [-9.39, -1.08, 19.27], [-7.52, 4.34, 20.43], [-9.39, -1.08, 23.69], [-7.52, 4.35, 24.84], [-7.51, 4.36, 27.27], [-9.39, -1.08, 28.46], [-3.76, 2.17, 7.65], [-1.88, 1.09, 8.81], [-1.88, 1.08, 11.25], [-3.76, 2.17, 12.42], [-1.88, 1.08, 15.68], [-3.76, 2.17, 16.83], [-3.76, 2.17, 19.27], [-1.88, 1.08, 20.43], [-3.76, 2.17, 23.69], [-1.88, 1.08, 24.85], [-1.87, 1.09, 27.3], [-3.75, 2.17, 28.48], [-5.64, -1.08, 7.65], [-3.76, 4.34, 8.81], [-3.76, 4.34, 11.25], [-5.64, -1.08, 12.42], [-3.76, 4.34, 15.68], [-5.64, -1.08, 16.83], [-5.64, -1.08, 19.27], [-3.76, 4.34, 20.43], [-5.64, -1.08, 23.69], [-3.76, 4.34, 24.85], [-3.76, 4.32, 27.3], [-5.64, -1.09, 28.47], [-0.0, 2.17, 7.65], [-11.27, -2.17, 8.81], [-11.27, -2.17, 11.25], [0.0, 2.17, 12.42], [-11.27, -2.17, 15.68], [0.0, 2.17, 16.83], [0.0, 2.17, 19.27], [-11.27, -2.17, 20.43], [0.0, 2.17, 23.69], [-11.27, -2.17, 24.85], [-11.27, -2.16, 27.3], [-13.14, -1.08, 28.48], [-1.88, 5.43, 7.65], [-0.0, 4.34, 8.81], [-13.15, 1.08, 11.25], [-1.88, 5.42, 12.42], [0.0, 4.34, 15.68], [-1.88, 5.42, 16.83], [-1.88, 5.42, 19.27], [0.0, 4.34, 20.43], [-1.88, 5.42, 23.69], [-0.0, 4.34, 24.85], [-0.0, 4.33, 27.29], [-1.89, 5.42, 28.45], [-1.64, 0.34, 56.35], [-3.4, 1.39, 54.88], [-4.34, 3.78, 55.3], [-1.54, 4.67, 54.55], [-5.28, 0.35, 53.38], [-5.62, 2.94, 53.1], [-1.53, 2.02, 52.69], [-4.57, 3.88, 50.85], [-0.52, 2.97, 50.43], [-0.77, 5.56, 50.05], [-4.5, 1.41, 49.11], [-1.66, 2.13, 48.18], [-1.92, 4.73, 47.81], [-4.44, -1.07, 47.38], [-0.78, 5.69, 45.62], [-3.3, -0.1, 45.2], [-3.55, 2.5, 44.83], [-0.7, 3.23, 43.89], [-4.44, -0.94, 42.96], [-4.7, 1.66, 42.59], [-0.64, 0.74, 42.16], [-3.56, 2.63, 40.4], [-6.08, 3.34, 39.97], [-12.91, 1.06, 39.6], [-3.48, 0.16, 38.66], [-0.65, 0.88, 37.73], [-0.9, 3.48, 37.36], [-3.42, 4.18, 36.93], [-13.03, 1.18, 35.12], [-2.37, 5.11, 34.68], [-2.71, 1.2, 34.46], [-6.43, 3.37, 33.16], [-3.61, 4.28, 32.44], [-4.58, 0.13, 32.97], [-6.32, 1.14, 31.47], [-8.22, 1.97, 56.35], [-9.97, 3.02, 54.88], [-10.91, -1.1, 55.3], [-8.11, -0.21, 54.55], [-11.86, 1.98, 53.38], [-12.19, -1.94, 53.1], [-8.1, 3.65, 52.69], [-11.15, -1.0, 50.85], [-7.09, 4.6, 50.43], [-7.35, 0.68, 50.05], [-11.07, 3.04, 49.11], [-8.24, 3.76, 48.18], [-8.49, -0.15, 47.81], [-11.01, 0.56, 47.38], [-7.35, 0.81, 45.62], [-9.87, 1.53, 45.2], [-10.13, -2.38, 44.83], [-7.28, -1.66, 43.89], [-11.02, 0.69, 42.96], [-11.27, 3.29, 42.59], [-7.22, 2.37, 42.16], [-10.13, -2.26, 40.4], [-12.65, -1.54, 39.97], [-6.33, -0.57, 39.6], [-10.06, 1.78, 38.66], [-7.22, 2.5, 37.73], [-7.48, -1.41, 37.36], [-10.0, -0.7, 36.93], [-6.49, -0.49, 35.08], [-8.97, 0.24, 34.66], [-9.27, 2.84, 34.37], [-13.08, -1.47, 33.26], [-10.26, -0.59, 32.46], [-11.19, 1.81, 32.92], [-13.02, 2.84, 31.52]], "relaxed_positions_A": [[-11.27, 2.17, 7.65], [-9.4, 1.09, 8.81], [-9.39, 1.08, 11.25], [-11.27, 2.17, 12.42], [-9.39, 1.08, 15.68], [-11.27, 2.17, 16.83], [-11.27, 2.17, 19.27], [-9.39, 1.08, 20.43], [-11.27, 2.17, 23.69], [-9.39, 1.08, 24.83], [-9.4, 1.07, 27.24], [-11.25, 2.15, 28.41], [-7.52, 2.17, 7.65], [-5.64, 1.09, 8.81], [-5.64, 1.08, 11.25], [-7.52, 2.17, 12.42], [-5.64, 1.08, 15.68], [-7.52, 2.17, 16.83], [-7.52, 2.17, 19.27], [-5.64, 1.08, 20.43], [-7.52, 2.17, 23.69], [-5.63, 1.08, 24.85], [-5.63, 1.08, 27.29], [-7.54, 2.19, 28.38], [-9.39, -1.08, 7.65], [-7.52, 4.34, 8.81], [-7.51, 4.34, 11.25], [-9.39, -1.08, 12.42], [-7.52, 4.34, 15.68], [-9.39, -1.08, 16.83], [-9.39, -1.08, 19.27], [-7.52, 4.34, 20.43], [-9.39, -1.08, 23.69], [-7.51, 4.34, 24.84], [-7.52, 4.36, 27.26], [-9.39, -1.08, 28.44], [-3.76, 2.17, 7.65], [-1.88, 1.09, 8.81], [-1.88, 1.08, 11.25], [-3.76, 2.17, 12.42], [-1.88, 1.08, 15.68], [-3.76, 2.17, 16.83], [-3.76, 2.17, 19.27], [-1.88, 1.08, 20.43], [-3.76, 2.17, 23.69], [-1.88, 1.09, 24.85], [-1.88, 1.09, 27.29], [-3.75, 2.17, 28.45], [-5.64, -1.08, 7.65], [-3.76, 4.34, 8.81], [-3.76, 4.34, 11.25], [-5.64, -1.08, 12.42], [-3.76, 4.34, 15.68], [-5.64, -1.08, 16.83], [-5.64, -1.08, 19.27], [-3.76, 4.34, 20.43], [-5.64, -1.08, 23.69], [-3.76, 4.34, 24.84], [-3.76, 4.33, 27.27], [-5.64, -1.09, 28.45], [-0.0, 2.17, 7.65], [-11.27, -2.17, 8.81], [-11.27, -2.17, 11.25], [0.0, 2.17, 12.42], [-11.27, -2.17, 15.68], [0.0, 2.17, 16.83], [0.0, 2.17, 19.27], [-11.27, -2.17, 20.43], [0.0, 2.17, 23.69], [-11.27, -2.17, 24.85], [-11.27, -2.16, 27.29], [-13.15, -1.08, 28.46], [-1.88, 5.43, 7.65], [-0.0, 4.34, 8.81], [-13.15, 1.08, 11.25], [-1.88, 5.42, 12.42], [0.0, 4.34, 15.68], [-1.88, 5.42, 16.83], [-1.88, 5.42, 19.27], [0.0, 4.34, 20.43], [-1.88, 5.42, 23.69], [-0.0, 4.34, 24.85], [-0.0, 4.33, 27.28], [-1.89, 5.42, 28.43], [-1.67, 0.33, 56.36], [-3.43, 1.38, 54.89], [-4.36, 3.78, 55.31], [-1.56, 4.66, 54.56], [-5.31, 0.34, 53.39], [-5.64, 2.94, 53.12], [-1.55, 2.02, 52.7], [-4.6, 3.87, 50.86], [-0.54, 2.96, 50.44], [-0.8, 5.56, 50.07], [-4.52, 1.4, 49.13], [-1.69, 2.12, 48.2], [-1.94, 4.72, 47.83], [-4.46, -1.08, 47.4], [-0.81, 5.68, 45.64], [-3.33, -0.11, 45.21], [-3.58, 2.49, 44.84], [-0.73, 3.22, 43.9], [-4.47, -0.94, 42.97], [-4.72, 1.65, 42.6], [-0.67, 0.74, 42.17], [-3.59, 2.62, 40.41], [-6.11, 3.33, 39.99], [-12.93, 1.05, 39.61], [-3.51, 0.15, 38.68], [-0.67, 0.87, 37.74], [-0.93, 3.47, 37.37], [-3.45, 4.18, 36.94], [-13.02, 1.19, 35.16], [-2.36, 5.09, 34.7], [-2.72, 1.19, 34.49], [-6.42, 3.39, 33.22], [-3.62, 4.26, 32.48], [-4.55, 0.14, 32.95], [-6.32, 1.16, 31.49], [-8.24, 1.96, 56.36], [-10.0, 3.01, 54.89], [-10.94, -1.11, 55.31], [-8.14, -0.22, 54.56], [-11.88, 1.97, 53.39], [-12.22, -1.95, 53.12], [-8.13, 3.64, 52.7], [-11.18, -1.01, 50.86], [-7.12, 4.59, 50.44], [-7.37, 0.67, 50.07], [-11.1, 3.03, 49.13], [-8.26, 3.75, 48.2], [-8.52, -0.16, 47.83], [-11.04, 0.55, 47.4], [-7.38, 0.8, 45.64], [-9.9, 1.52, 45.21], [-10.15, -2.39, 44.84], [-7.3, -1.66, 43.9], [-11.05, 0.68, 42.97], [-11.3, 3.28, 42.6], [-7.24, 2.36, 42.17], [-10.16, -2.26, 40.41], [-12.68, -1.55, 39.99], [-6.36, -0.58, 39.61], [-10.08, 1.78, 38.68], [-7.25, 2.5, 37.74], [-7.51, -1.41, 37.37], [-10.02, -0.71, 36.94], [-6.48, -0.48, 35.12], [-8.97, 0.21, 34.68], [-9.28, 2.82, 34.41], [-13.07, -1.45, 33.31], [-10.28, -0.6, 32.47], [-11.16, 1.82, 32.89], [-13.03, 2.85, 31.55]], "largest_force_eV_per_A": 0.029}, "notes_on_the_results": {"warnings": ["Alone, the slab of Ga₂Te₅ has rearranged, moving an atom of Ga by 1.2 Å, much as in the joined cell. Its bare levels are that slab's, and the work is measured against it."]}, "run_times": ["structure search with the learned potential PET-MAD and D3 (154 atoms): 333 s on 16 vCPUs (AMD EPYC).", "r²SCAN+rVV10 potentials and edges of a bulk crystal in our DFT code, 2 runs (7 to 8 atoms): 7 s each on 16 vCPUs (Intel Xeon).", "HSE06 band edges of a bulk crystal in our DFT code, 2 runs (7 to 8 atoms): 7 to 8 s each on 16 vCPUs (AMD EPYC).", "r²SCAN+rVV10 relaxation of a slab in our DFT code, 3 runs (70 to 154 atoms): 104 to 2,045 s each on 16 vCPUs (Intel Xeon).", "r²SCAN+rVV10 single point of a slab in our DFT code, 3 runs (70 to 154 atoms): 81 to 681 s each on 16 vCPUs (AMD EPYC, Intel Xeon)."]}